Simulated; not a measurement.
{"formula": "SnPTe3", "space_group": "Pc", "property": "effective masses", "method": {"name": "r²SCAN+rVV10 without spin–orbit coupling or phonons, as the bare bands' conductivity masses, averaged over each edge's carriers at 300 K", "program": "The DFT code and BoltzTraP2 26.3.1", "known_error": "In our tests against HSE06 with spin–orbit coupling, r²SCAN's mean masses were 8% off for the electrons of 12 semiconductors and 13% off for the holes of nine, which were mostly too light."}, "notes": ["A carrier's mass is the harmonic mean over directions.", "The distance to the next band is the least at one k-point, among the states within 0.1 eV of the edge.", "Spin–orbit coupling on its heavy atoms can change the masses markedly.", "Coordinates of k are in the reciprocal axes of the conventional cell.", "The remaining notes are on the crystal's structure and ground state.", "Without spin–orbit coupling, a narrow gap in r²SCAN+rVV10 of a compound of Sb, Te, Hg or Tl can be too wide as well as too narrow."], "caution": "The crystal's structure or ground state is in some doubt; see the notes after the results.", "structure": {"cell": {"a": 7.403, "b": 8.181, "c": 12.615, "beta": 124.61}, "sites": [["Sn", "2a", 0, 0.1383, 0], ["Sn", "2a", 0.4657, 0.3499, 0.5019], ["P", "2a", 0.0749, 0.346, 0.6428], ["P", "2a", 0.3149, 0.1483, 0.7675], ["Te", "2a", 0.0868, 0.072, 0.2613], ["Te", "2a", 0.3207, 0.4476, 0.1514], ["Te", "2a", 0.4723, 0.0354, 0.6531], ["Te", "2a", 0.5781, 0.272, 0.9808], ["Te", "2a", 0.8036, 0.2177, 0.4332], ["Te", "2a", 0.9006, 0.4521, 0.7472]], "relaxed_in": "r²SCAN+rVV10", "starting_structure": "a guess, made by putting other elements into another crystal's structure, and relaxing or resizing it with learned potentials"}, "values": {"electron_mass_mₑ": 0.63, "electron_masses_by_direction_mₑ": {"at 19° from the normal to the bc plane": 0.31, "along b": 1.1, "at 19° from c": 1.5}, "electron_density_of_states_mass_mₑ": 2.5, "effective_density_of_conduction_states_at_300_K_per_cm3": 9.9e+19, "conduction_bottom_at": "near k = (0.34, 0, −0.6)", "distance_to_the_next_conduction_band_eV": 0.12, "hole_mass_mₑ": 0.99, "hole_masses_by_direction_mₑ": {"along b": 0.69, "at 18° from the normal to the ab plane": 0.87, "at 18° from a": 2.4}, "hole_density_of_states_mass_mₑ": 2.1, "effective_density_of_valence_states_at_300_K_per_cm3": 7.4e+19, "valence_top_at": "near k = (0, 0.3, 0)", "distance_to_the_next_valence_band_eV": 0.04}, "ground_state": {"method": "r²SCAN+rVV10", "program": "dft", "energy_above_hull_meV_per_atom": 75, "magnetic_order": "none"}, "notes_on_the_results": {"notes": ["The remaining notes are on the crystal's structure and ground state.", "Learned potentials relaxed some other structures of this formula and put them higher, and DFT didn't calculate them, so one may still be lower."]}, "run_times": {"this_property": ["r²SCAN+rVV10 single point with band energies, 7 runs (20 atoms, 36 k-points): from 16 s (bands at 1 k-point) to 3.3 min (bands at 263 k-points) on 16 vCPUs, summing to 13 min.", "BoltzTraP2, band interpolation and Boltzmann transport (20 atoms, 7 bands, 750 irreducible k-points): 14 s on 4 vCPUs (Intel Xeon).", "Together these used 3.5 vCPU-hours."]}}